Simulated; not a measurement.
{"material": "P-3m1 SrMg₂Sb₂(0001) on R-3m GeSb₂Te₄(0001)", "family": "junctions of semiconductors and insulators", "design": {"substrate": "GeSb2Te4", "film": "SrMg2Sb2", "fit": 1}, "method": "One abrupt interface between two stoichiometric slabs in vacuum, at 0 K, with the film strained to the substrate. Indices are on the axes of each space group's standard setting. Each crystal was relaxed beforehand in r²SCAN+rVV10 in VASP. The learned potential PET-MAD ranked its faces and endings, and with D3 chose the arrangement, and but for magnetic metals and some other magnets set the film's thinning and inner displacements and each slab's far face, which DFT holds as they are. r²SCAN+rVV10 in our DFT code (PAW, 480 eV, dipole correction) relaxed up to 6 Å on each side of the interface, and the same atoms of each slab alone, for up to three pairs of endings. The values are those of the pair with the highest work of separation less the cost of its two cuts, which is the potential's less what the bare slabs gain in DFT. Band edges are those of the unstrained bulk crystals in HSE06, plus any spin–orbit shift, lined up by the atoms' potentials in each slab's middle, and followed to the interface along any field there. The spin–orbit shifts of GeSb₂Te₄ are HSE06's own, on that build. They're how far the whole zone's edges move, against the mean potential, when the coupling is turned on. The spin–orbit shifts of SrMg₂Sb₂ are from r²SCAN in VASP.", "check_against_measurements": {"summary": "The valence offsets were compared with published measurements on 103 pairs, whatever face was measured, and the conduction offsets on 40, many of them derived from measured gaps. They were 0.91 and 0.93 eV off (root mean square). Half of the valence offsets were within 0.38 eV, but 19 missed by over 1 eV, and the worst by 3.9 eV. Sorted afterwards, those with a face that is said to be made neutral by a partly filled plane, or with a warning of a field, did no better than predicting no change, and those with a gap of over 6 eV were about 1.2 eV off. The work and the dipole are unchecked. About a fifth of the library was added after this comparison: most of its magnets, ordered alloys and semimetals, every crystal of over 24 atoms, and those with Pr, Nd or a noble gas.", "properties": {"valence offset": {"bar": "missed, with a mean error in a change of 0.92 eV, against a bar of 0.35 and 1.76 for predicting no change", "least_change_taken_as_resolved": "0.95 eV"}, "conduction offset": {"bar": "missed, with a mean error in a change of 0.70 eV, against a bar of 0.35 and 1.42 for predicting no change", "least_change_taken_as_resolved": "0.95 eV"}}}, "known_limit": "Our DFT code often warns that a k-mesh, which is shifted off Γ, lacks the crystal's symmetry. For 107 bulk crystals with that warning, the HSE06 gaps were within 0.1 eV of VASP's. Its effect on the slabs is untested.", "warnings": ["GeSb₂Te₄ is a small ordered cell, which stands for a crystal whose mixed atoms are usually disordered. Its gap and band edges may differ from a random one's by a few tenths of an eV.", "Nothing tests how far the two crystals would react in time, or whether this interface could be grown. Other faces, endings or oxygen contents can give very different values."], "caution": "Some of these results are doubtful; see the notes after them.", "substrate": {"formula": "GeSb2Te4", "space_group": "R-3m", "lattice_lengths_A": [4.26, 4.26, 41.25], "face": "(0001)", "cells_in_the_ending": 1, "outer_planes_before_relaxing": "Te, Sb at 1.7 Å", "on_the_relaxed_bare_face": "each element's outermost atom lies at a depth of 0.0 Å for Te, 1.7 Å for Sb and 5.4 Å for Ge", "hse06_gap_eV": 0.12, "r2scan_rvv10_gap_without_spin_orbit_coupling_eV": 0.31, "spin_orbit_coupling_included": true, "bare_ionisation_energy_eV": 4.61, "bare_electron_affinity_eV": 4.48}, "film": {"formula": "SrMg2Sb2", "space_group": "P-3m1", "lattice_lengths_A": [4.714, 4.714, 7.824], "face": "(0001)", "cells_in_the_ending": 1, "outer_planes_before_relaxing": "Mg, Sb at 0.9 Å, Sr at 2.9 Å", "on_the_relaxed_bare_face": "each element's outermost atom lies at a depth of 0.0 Å for Mg, 0.4 Å for Sb and 2.5 Å for Sr", "note": "The lattice lengths are the unstrained crystal's, and the bare levels the strained film's.", "hse06_gap_eV": 1.29, "r2scan_rvv10_gap_without_spin_orbit_coupling_eV": 1.3, "spin_orbit_coupling_included": true, "bare_ionisation_energy_eV": 4.49, "bare_electron_affinity_eV": 3.2}, "fit": "3 cells of SrMg₂Sb₂(0001) on 4 of GeSb₂Te₄(0001), with [01-10] along [1-210], in 62.9 Å² and 101 atoms; the film is strained by +4.3% and +4.3% in the plane and −2.6% along its normal", "values": {"valence_offset_eV": 0.05, "conduction_offset_eV": 1.22, "work_of_separation_J_per_m2": 0.4, "shortest_distance_across_A": 3.02, "interface_dipole_eV": -0.07, "alignment": "between types I and II, as the two valence edges are nearly level"}, "standard_errors": {}, "definitions": {"valence_offset_eV": "The film's valence edge less the substrate's.", "conduction_offset_eV": "The film's conduction edge less the substrate's.", "work_of_separation_J_per_m2": "The energy to part the interface into two relaxed slabs, with the film still strained.", "shortest_distance_across_A": "The shortest distance between an atom of the substrate and one of the film.", "interface_dipole_eV": "How far joining raises the film's levels against the substrate's, from where a common vacuum level puts them."}, "search": ["the learned potential PET-MAD, with D3's dispersion, relaxed 32 placings, and has a work of separation of 0.47 J/m² for this one", "GeSb₂Te₄ ends, before relaxing and in one cell of its face, in Te, Sb at 1.7 Å", "SrMg₂Sb₂ ends, before relaxing and in one cell of its face, in Mg, Sb at 0.9 Å, Sr at 2.9 Å"], "other_endings": [], "bonding": "shortest distance across 3.02 Å (Mg–Te, the film's atom first); contacts within 1.17 times their covalent radii and 0.7 Å of both atoms' shortest: Mg–Te 4.8 per nm² at 3.02–3.03 Å", "structure": {"cell_A": [[8.52, 0.0, 0.0], [-4.26, 7.378, 0.0], [0.0, 0.0, 61.44]], "symbols": "Te Sb Te Ge Te Sb Te Te Sb Te Ge Te Sb Te Te Sb Te Ge Te Sb Te Te Sb Te Ge Te Sb Te Te Sb Te Ge Te Sb Te Te Sb Te Ge Te Sb Te Te Sb Te Ge Te Sb Te Te Sb Te Ge Te Sb Te Mg Sb Sr Sb Mg Mg Sb Sr Sb Mg Mg Sb Sr Sb Mg Mg Sb Sr Sb Mg Mg Sb Sr Sb Mg Mg Sb Sr Sb Mg Mg Sb Sr Sb Mg Mg Sb Sr Sb Mg Mg Sb Sr Sb Mg", "substrate_atoms": 56, "positions_from_the_learned_potential_A": [[0.0, 2.46, 6.92], [2.14, 1.23, 8.61], [0.0, 0.0, 10.62], [-0.0, 2.46, 12.28], [2.13, 1.23, 13.97], [2.13, 3.69, 15.98], [-0.0, 2.46, 17.68], [2.13, 1.23, 20.63], [0.0, 0.0, 22.33], [0.0, 2.46, 24.34], [2.13, 1.23, 26.03], [2.08, 3.7, 27.72], [0.08, 2.53, 29.67], [2.12, 1.23, 31.41], [-2.13, 6.15, 6.92], [0.01, 4.92, 8.61], [-2.13, 3.69, 10.62], [-2.13, 6.15, 12.28], [-0.0, 4.92, 13.97], [-0.0, 7.38, 15.98], [-2.13, 6.15, 17.68], [-0.0, 4.92, 20.63], [-2.13, 3.69, 22.33], [-2.13, 6.15, 24.34], [-0.0, 4.92, 26.03], [4.29, 0.05, 27.73], [-2.25, 6.19, 29.67], [0.03, 4.83, 31.44], [4.26, 2.46, 6.92], [6.4, 1.23, 8.61], [4.26, 0.0, 10.62], [4.26, 2.46, 12.28], [6.39, 1.23, 13.97], [6.39, 3.69, 15.98], [4.26, 2.46, 17.68], [6.39, 1.23, 20.63], [4.26, 0.0, 22.33], [4.26, 2.46, 24.34], [6.39, 1.23, 26.03], [6.38, 3.69, 27.69], [4.28, 2.34, 29.67], [6.28, 1.23, 31.45], [2.13, 6.15, 6.92], [4.27, 4.92, 8.61], [2.13, 3.69, 10.62], [2.13, 6.15, 12.28], [4.26, 4.92, 13.97], [4.26, 7.38, 15.98], [2.13, 6.15, 17.68], [4.26, 4.92, 20.63], [2.13, 3.69, 22.33], [2.13, 6.15, 24.34], [4.26, 4.92, 26.03], [4.28, 7.33, 27.72], [2.13, 6.14, 29.76], [4.32, 5.01, 31.46], [-0.71, 6.18, 54.52], [0.71, 3.72, 54.07], [2.14, 6.18, 52.02], [-0.7, 6.18, 50.11], [0.72, 3.72, 49.27], [-0.7, 6.18, 47.23], [0.72, 3.72, 46.39], [2.14, 6.18, 44.44], [-0.7, 6.18, 42.49], [0.72, 3.72, 41.65], [-0.7, 6.18, 39.61], [0.72, 3.72, 38.77], [2.14, 6.18, 36.8], [-0.71, 6.2, 34.92], [0.72, 3.72, 34.13], [-0.71, 1.26, 54.52], [-3.55, 6.18, 54.07], [2.14, 1.27, 52.02], [-0.7, 1.26, 50.11], [-3.54, 6.18, 49.27], [-0.7, 1.26, 47.23], [-3.54, 6.18, 46.39], [2.14, 1.26, 44.44], [-0.7, 1.26, 42.49], [-3.54, 6.18, 41.65], [-0.7, 1.26, 39.61], [-3.54, 6.18, 38.77], [2.14, 1.26, 36.83], [-0.67, 1.26, 34.92], [-3.55, 6.19, 34.13], [3.55, 3.72, 54.52], [4.97, 1.26, 54.07], [-2.12, 3.73, 52.02], [3.56, 3.72, 50.11], [4.98, 1.26, 49.27], [3.56, 3.72, 47.23], [4.98, 1.26, 46.39], [-2.12, 3.72, 44.44], [3.56, 3.72, 42.49], [4.98, 1.26, 41.65], [3.56, 3.72, 39.61], [4.98, 1.26, 38.77], [-2.12, 3.72, 36.8], [3.54, 3.7, 34.92], [4.98, 1.25, 34.14]], "relaxed_positions_A": [[0.0, 2.46, 6.92], [2.14, 1.23, 8.61], [0.0, 0.0, 10.62], [0.0, 2.46, 12.28], [2.13, 1.23, 13.97], [2.13, 3.69, 15.98], [0.0, 2.46, 17.68], [2.13, 1.23, 20.63], [0.0, 0.0, 22.33], [0.0, 2.46, 24.34], [2.13, 1.23, 26.03], [2.1, 3.7, 27.73], [0.08, 2.55, 29.68], [2.14, 1.21, 31.42], [-2.13, 6.15, 6.92], [0.01, 4.92, 8.61], [-2.13, 3.69, 10.62], [-2.13, 6.15, 12.28], [0.0, 4.92, 13.97], [0.0, 7.38, 15.98], [-2.13, 6.15, 17.68], [0.0, 4.92, 20.63], [-2.13, 3.69, 22.33], [-2.13, 6.15, 24.34], [0.0, 4.92, 26.03], [4.3, 0.03, 27.72], [-2.26, 6.19, 29.67], [0.04, 4.85, 31.47], [4.26, 2.46, 6.92], [6.4, 1.23, 8.61], [4.26, 0.0, 10.62], [4.26, 2.46, 12.28], [6.39, 1.23, 13.97], [6.39, 3.69, 15.98], [4.26, 2.46, 17.68], [6.39, 1.23, 20.63], [4.26, 0.0, 22.33], [4.26, 2.46, 24.34], [6.39, 1.23, 26.03], [6.4, 3.68, 27.69], [4.28, 2.35, 29.7], [6.35, 1.24, 31.48], [2.13, 6.15, 6.92], [4.27, 4.92, 8.61], [2.13, 3.69, 10.62], [2.13, 6.15, 12.28], [4.26, 4.92, 13.97], [4.26, 7.38, 15.98], [2.13, 6.15, 17.68], [4.26, 4.92, 20.63], [2.13, 3.69, 22.33], [2.13, 6.15, 24.34], [4.26, 4.92, 26.03], [4.28, 7.33, 27.71], [2.11, 6.15, 29.79], [4.31, 4.97, 31.48], [-0.71, 6.18, 54.55], [0.71, 3.72, 54.1], [2.14, 6.18, 52.05], [-0.7, 6.17, 50.13], [0.72, 3.71, 49.29], [-0.7, 6.17, 47.25], [0.72, 3.72, 46.41], [2.14, 6.17, 44.46], [-0.7, 6.17, 42.51], [0.72, 3.71, 41.67], [-0.7, 6.17, 39.63], [0.72, 3.72, 38.79], [2.14, 6.18, 36.84], [-0.72, 6.2, 34.87], [0.72, 3.72, 34.19], [-0.71, 1.26, 54.55], [-3.55, 6.17, 54.1], [2.14, 1.26, 52.05], [-0.7, 1.26, 50.13], [-3.54, 6.17, 49.29], [-0.7, 1.26, 47.25], [-3.54, 6.18, 46.41], [2.14, 1.26, 44.46], [-0.7, 1.26, 42.51], [-3.54, 6.17, 41.67], [-0.7, 1.26, 39.63], [-3.54, 6.18, 38.79], [2.14, 1.26, 36.87], [-0.67, 1.26, 34.87], [-3.55, 6.18, 34.18], [3.55, 3.72, 54.55], [4.97, 1.26, 54.1], [-2.12, 3.72, 52.05], [3.56, 3.72, 50.13], [4.98, 1.25, 49.29], [3.56, 3.72, 47.25], [4.98, 1.26, 46.41], [-2.12, 3.71, 44.46], [3.56, 3.72, 42.51], [4.98, 1.25, 41.67], [3.56, 3.72, 39.63], [4.98, 1.26, 38.79], [-2.12, 3.72, 36.84], [3.55, 3.69, 34.87], [4.98, 1.25, 34.18]], "largest_force_eV_per_A": 0.017}, "notes_on_the_results": {"warnings": ["Spin–orbit coupling may close or invert GeSb₂Te₄'s gap, so its edges may be out by a few tenths of an eV.", "The comparison with measurements had no search of the whole zone, and took every spin–orbit shift from r²SCAN, so it doesn't test how the edges of GeSb₂Te₄ are found here."]}, "run_times": ["structure search with the learned potential PET-MAD and D3 (101 atoms): 86 s on 16 vCPUs (Intel Xeon).", "r²SCAN+rVV10 potentials and edges of a bulk crystal in our DFT code, 2 runs (5 to 7 atoms): 6 to 18 s each on 16 vCPUs (AMD EPYC, Intel Xeon).", "HSE06 band edges of a bulk crystal in our DFT code, 2 runs (5 to 7 atoms): 12 to 31 s each on 16 vCPUs (AMD EPYC).", "r²SCAN+rVV10 relaxation of a slab in our DFT code, 3 runs (45 to 101 atoms): 19 to 343 s each on 16 vCPUs (AMD EPYC, Intel Xeon).", "r²SCAN+rVV10 single point of a slab in our DFT code, 3 runs (45 to 101 atoms): 41 to 805 s each on 16 vCPUs (AMD EPYC, Intel Xeon).", "HSE06 band edges of GeSb₂Te₄, at listed points and over the zone, in our DFT code (7 atoms): 35 s on 16 vCPUs (Intel Xeon).", "HSE06 band edges of GeSb₂Te₄ over the zone, without and with spin–orbit coupling, each started from r²SCAN, in our DFT code (7 atoms): 131 s on 16 vCPUs (Intel Xeon).", "HSE06 band edges of SrMg₂Sb₂, at listed points and over the zone, in our DFT code (5 atoms): 20 s on 16 vCPUs (Intel Xeon)."]}